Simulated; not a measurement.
{"material": "F-43m InSb(110) on R-3m KLuS₂(0001)", "family": "junctions of semiconductors and insulators", "design": {"substrate": "KLuS2", "film": "InSb", "fit": 1}, "method": "One abrupt interface between two stoichiometric slabs in vacuum, at 0 K, with the film strained to the substrate. Indices are on the axes of each space group's standard setting. Each crystal was relaxed beforehand in r²SCAN+rVV10 in VASP. The learned potential PET-MAD ranked its faces and endings, and with D3 chose the arrangement, and but for magnetic metals and some other magnets set the film's thinning and inner displacements and each slab's far face, which DFT holds as they are. r²SCAN+rVV10 in our DFT code (PAW, 480 eV, dipole correction) relaxed up to 6 Å on each side of the interface, and the same atoms of each slab alone, for up to three pairs of endings. The values are those of the pair with the highest work of separation less the cost of its two cuts, which is the potential's less what the bare slabs gain in DFT. Band edges are those of the unstrained bulk crystals in HSE06, plus any spin–orbit shift from r²SCAN in VASP, lined up by the atoms' potentials in each slab's middle, and followed to the interface along any field there.", "check_against_measurements": {"summary": "The valence offsets were compared with published measurements on 103 pairs, whatever face was measured, and the conduction offsets on 40, many of them derived from measured gaps. They were 0.91 and 0.93 eV off (root mean square). Half of the valence offsets were within 0.38 eV, but 19 missed by over 1 eV, and the worst by 3.9 eV. Sorted afterwards, those with a face that is said to be made neutral by a partly filled plane, or with a warning of a field, did no better than predicting no change, and those with a gap of over 6 eV were about 1.2 eV off. The work and the dipole are unchecked. About a fifth of the library was added after this comparison: most of its magnets, ordered alloys and semimetals, every crystal of over 24 atoms, and those with Pr, Nd or a noble gas.", "properties": {"valence offset": {"bar": "missed, with a mean error in a change of 0.92 eV, against a bar of 0.35 and 1.76 for predicting no change", "least_change_taken_as_resolved": "0.95 eV"}, "conduction offset": {"bar": "missed, with a mean error in a change of 0.70 eV, against a bar of 0.35 and 1.42 for predicting no change", "least_change_taken_as_resolved": "0.95 eV"}}}, "known_limit": "Where our DFT code holds a lanthanide's 4f shell in the core, it uses pslibrary's PAW files with an added f projector. That projector was set by agreement with VASP, so a repeat in VASP isn't wholly independent. Our DFT code often warns that a k-mesh, which is shifted off Γ, lacks the crystal's symmetry. For 107 bulk crystals with that warning, the HSE06 gaps were within 0.1 eV of VASP's. Its effect on the slabs is untested.", "warnings": ["The 4f electrons of Lu are held in the core, as for a trivalent atom, by pslibrary's PAW files with an added f projector that was set by agreement with VASP.", "Nothing tests how far the two crystals would react in time, or whether this interface could be grown. Other faces, endings or oxygen contents can give very different values."], "caution": "Some of these results are doubtful; see the notes after them.", "substrate": {"formula": "KLuS2", "space_group": "R-3m", "lattice_lengths_A": [3.928, 3.928, 21.756], "face": "(0001)", "cells_in_the_ending": 2, "outer_planes_before_relaxing": "K, S₂ at 2.2 Å", "on_the_relaxed_bare_face": "each element's outermost atom lies at a depth of 0.0 Å for K, 1.8 Å for S and 3.3 Å for Lu", "hse06_gap_eV": 3.28, "r2scan_rvv10_gap_without_spin_orbit_coupling_eV": 2.74, "spin_orbit_coupling_included": true, "bare_ionisation_energy_eV": 2.11, "bare_electron_affinity_eV": -1.17}, "film": {"formula": "InSb", "space_group": "F-43m", "lattice_lengths_A": [6.528, 6.528, 6.528], "face": "(110)", "cells_in_the_ending": 1, "outer_planes_before_relaxing": "InSb, InSb at 2.3 Å", "on_the_relaxed_bare_face": "each element's outermost atom lies at a depth of 0.0 Å for Sb and 0.8 Å for In", "note": "The lattice lengths are the unstrained crystal's, and the bare levels the strained film's.", "hse06_gap_eV": 0.09, "r2scan_rvv10_gap_without_spin_orbit_coupling_eV": 0.09, "spin_orbit_coupling_included": true, "bare_ionisation_energy_eV": 4.68, "bare_electron_affinity_eV": 4.59}, "fit": "5 cells of InSb(110) on 12 of KLuS₂(0001), with [1-11] along [11-20], in 160.4 Å² and 244 atoms; the film is strained by +4.2% and +2.1% in the plane and −2.0% along its normal", "values": {"valence_offset_eV": -0.37, "conduction_offset_eV": -3.56, "work_of_separation_J_per_m2": 0.21, "shortest_distance_across_A": 3.53, "interface_dipole_eV": 2.21, "alignment": "a broken gap (type III), with the lower conduction edge in InSb and the higher valence edge in KLuS₂"}, "standard_errors": {"valence_offset_eV": 0.2, "conduction_offset_eV": 0.2, "interface_dipole_eV": 0.2}, "definitions": {"valence_offset_eV": "The film's valence edge less the substrate's.", "conduction_offset_eV": "The film's conduction edge less the substrate's.", "work_of_separation_J_per_m2": "The energy to part the interface into two relaxed slabs, with the film still strained.", "shortest_distance_across_A": "The shortest distance between an atom of the substrate and one of the film.", "interface_dipole_eV": "How far joining raises the film's levels against the substrate's, from where a common vacuum level puts them.", "standard_errors": "Rough allowances for tied endings, a field in a slab, charge in r²SCAN's bands or a semimetal's gap on the k-mesh. They aren't statistical, and leave out the method's own error."}, "search": ["the learned potential PET-MAD, with D3's dispersion, relaxed 32 placings, and has a work of separation of 0.44 J/m² for this one", "KLuS₂(0001) is made neutral by a partly filled outer plane, and ends, before relaxing and in 2 cells of its face, in K, S₂ at 2.2 Å", "InSb ends, before relaxing and in one cell of its face, in InSb, InSb at 2.3 Å"], "other_endings": [], "bonding": "shortest distance across 3.53 Å (Sb–K, the film's atom first); contacts within 1.17 times their covalent radii and 0.7 Å of both atoms' shortest: Sb–K 3.7 per nm² at 3.53–3.75 Å, In–K 1.2 per nm² at 3.85–3.97 Å", "structure": {"cell_A": [[5.892, -10.206, 0.0], [13.749, 3.402, 0.0], [0.0, 0.0, 60.48]], "symbols": "K S S Lu Lu S S K K S S Lu Lu S S K K S S Lu Lu S S K K S S Lu Lu S S K K S S Lu Lu S S K K S S Lu Lu S S K K S S Lu Lu S S K K S S Lu Lu S S K K S S Lu Lu S S K K S S Lu Lu S S K K S S Lu Lu S S K K S S Lu Lu S S K K S S Lu Lu S S K K S S Lu Lu S S K K S S Lu Lu S S K K S S Lu Lu S S K K S S Lu Lu S S K K S S Lu Lu S S K In Sb In Sb In Sb In Sb In Sb In Sb In Sb In Sb In Sb In Sb In Sb In Sb In Sb In Sb In Sb In Sb In Sb In Sb In Sb In Sb In Sb In Sb In Sb In Sb In Sb In Sb In Sb In Sb In Sb In Sb In Sb In Sb In Sb In Sb In Sb In Sb In Sb In Sb In Sb In Sb In Sb In Sb In Sb In Sb In Sb In Sb In Sb In Sb In Sb In Sb", "substrate_atoms": 144, "positions_from_the_learned_potential_A": [[7.84, -6.82, 7.89], [5.89, -7.94, 9.77], [9.82, -7.94, 9.76], [9.83, -5.66, 11.21], [7.84, -9.08, 11.24], [7.86, -6.8, 12.69], [11.78, -6.81, 12.69], [9.82, -7.94, 14.82], [5.89, -7.94, 14.82], [7.86, -9.07, 16.99], [9.82, -5.67, 16.99], [11.78, -6.8, 18.45], [7.86, -6.8, 18.45], [9.82, -7.94, 19.9], [5.89, -7.94, 19.9], [9.82, -5.67, 22.07], [7.86, -9.07, 22.07], [7.85, -6.81, 24.15], [11.8, -6.8, 24.16], [5.87, -7.95, 25.67], [9.84, -7.93, 25.64], [9.83, -5.67, 27.05], [7.86, -9.07, 27.07], [7.94, -6.78, 29.08], [5.87, -3.42, 7.89], [3.92, -4.54, 9.77], [7.86, -4.53, 9.76], [7.87, -2.26, 11.21], [5.87, -5.68, 11.24], [5.9, -3.4, 12.69], [9.81, -3.41, 12.69], [7.86, -4.54, 14.82], [3.93, -4.54, 14.82], [5.89, -5.67, 16.99], [7.86, -2.27, 16.99], [9.82, -3.4, 18.45], [5.89, -3.4, 18.45], [7.86, -4.54, 19.9], [3.93, -4.54, 19.9], [7.86, -2.27, 22.07], [5.89, -5.67, 22.07], [5.89, -3.4, 24.15], [9.83, -3.39, 24.16], [3.92, -4.55, 25.66], [7.87, -4.53, 25.64], [7.85, -2.28, 27.08], [5.9, -5.68, 27.08], [5.86, -3.46, 29.07], [13.73, -3.42, 7.89], [11.78, -4.54, 9.77], [15.71, -4.53, 9.76], [15.72, -2.26, 11.21], [13.73, -5.68, 11.24], [13.76, -3.4, 12.69], [17.67, -3.41, 12.69], [15.71, -4.54, 14.82], [11.78, -4.54, 14.82], [13.75, -5.67, 16.99], [15.71, -2.27, 16.99], [17.68, -3.4, 18.45], [13.75, -3.4, 18.45], [15.71, -4.54, 19.9], [11.78, -4.54, 19.9], [15.71, -2.27, 22.07], [13.75, -5.67, 22.07], [13.74, -3.4, 24.15], [3.94, -6.8, 24.15], [11.77, -4.54, 25.67], [15.73, -4.54, 25.63], [15.73, -2.26, 27.04], [13.76, -5.66, 27.08], [13.86, -3.34, 29.04], [3.91, -0.01, 7.89], [1.96, -1.14, 9.77], [5.89, -1.13, 9.76], [5.9, 1.14, 11.21], [3.91, -2.28, 11.24], [3.94, 0.01, 12.69], [7.85, -0.0, 12.69], [5.89, -1.13, 14.82], [1.96, -1.13, 14.82], [3.93, -2.27, 16.99], [5.89, 1.13, 16.99], [7.86, 0.0, 18.45], [3.93, 0.0, 18.45], [5.89, -1.13, 19.9], [1.96, -1.13, 19.9], [5.89, 1.13, 22.07], [3.93, -2.27, 22.07], [3.92, -0.01, 24.16], [7.86, 0.0, 24.17], [1.94, -1.15, 25.68], [5.91, -1.13, 25.66], [5.89, 1.13, 27.09], [3.93, -2.27, 27.09], [3.86, -0.0, 29.11], [11.76, -0.01, 7.89], [9.81, -1.14, 9.77], [13.75, -1.13, 9.76], [13.76, 1.14, 11.21], [11.76, -2.28, 11.24], [11.79, 0.01, 12.69], [15.7, -0.0, 12.69], [13.75, -1.13, 14.82], [9.82, -1.13, 14.82], [11.78, -2.27, 16.99], [13.75, 1.13, 16.99], [15.71, 0.0, 18.45], [11.78, 0.0, 18.45], [13.75, -1.13, 19.9], [9.82, -1.13, 19.9], [13.75, 1.13, 22.07], [11.78, -2.27, 22.07], [11.77, -0.01, 24.16], [1.97, -3.39, 24.16], [9.8, -1.15, 25.68], [13.76, -1.12, 25.64], [13.74, 1.12, 27.09], [11.79, -2.26, 27.1], [11.74, -0.02, 29.14], [15.69, -6.82, 7.89], [13.74, -7.94, 9.77], [11.79, 2.27, 9.76], [17.69, -5.66, 11.21], [9.8, 1.12, 11.24], [15.72, -6.8, 12.69], [13.74, 3.4, 12.69], [11.78, 2.27, 14.82], [13.75, -7.94, 14.82], [9.82, 1.13, 16.99], [17.68, -5.67, 16.99], [19.64, -6.8, 18.45], [15.71, -6.8, 18.45], [11.78, 2.27, 19.9], [13.75, -7.94, 19.9], [17.68, -5.67, 22.07], [9.82, 1.13, 22.07], [15.7, -6.82, 24.16], [0.01, -0.0, 24.16], [13.73, -7.95, 25.68], [11.8, 2.27, 25.65], [17.66, -5.68, 27.07], [9.83, 1.13, 27.09], [15.67, -6.83, 29.09], [3.64, 0.76, 51.8], [4.77, -1.74, 52.59], [13.35, 2.16, 50.18], [7.3, -9.21, 50.11], [9.07, -9.41, 47.87], [4.6, -1.74, 47.87], [13.39, 2.15, 45.61], [7.35, -9.22, 45.61], [9.07, -9.41, 43.35], [4.6, -1.74, 43.35], [13.39, 2.15, 41.09], [7.35, -9.22, 41.09], [9.07, -9.41, 38.83], [4.6, -1.74, 38.83], [13.39, 2.15, 36.57], [7.35, -9.22, 36.57], [9.04, -9.4, 34.3], [4.56, -1.72, 34.29], [13.85, 2.11, 32.59], [7.51, -9.2, 31.89], [10.32, 0.08, 51.8], [11.44, -2.42, 52.59], [6.28, -1.92, 50.18], [8.08, 0.32, 50.11], [9.86, 0.11, 47.87], [11.28, -2.42, 47.87], [6.32, -1.93, 45.61], [8.13, 0.3, 45.61], [9.86, 0.11, 43.35], [11.28, -2.42, 43.35], [6.32, -1.93, 41.09], [8.13, 0.3, 41.09], [9.86, 0.11, 38.83], [11.28, -2.42, 38.83], [6.32, -1.93, 36.57], [8.13, 0.3, 36.57], [9.78, 0.15, 34.25], [11.19, -2.38, 34.35], [6.83, -1.91, 32.65], [8.34, 0.33, 31.75], [3.25, -4.01, 51.8], [4.37, -6.5, 52.59], [12.96, -2.6, 50.18], [14.76, -0.36, 50.11], [2.79, -3.97, 47.87], [4.21, -6.5, 47.87], [13.0, -2.61, 45.61], [14.81, -0.38, 45.61], [2.79, -3.97, 43.35], [4.21, -6.5, 43.35], [13.0, -2.61, 41.09], [14.81, -0.38, 41.09], [2.79, -3.97, 38.83], [4.21, -6.5, 38.83], [13.0, -2.61, 36.57], [14.81, -0.38, 36.57], [2.71, -3.94, 34.23], [4.13, -6.46, 34.34], [13.45, -2.59, 32.75], [14.95, -0.39, 31.74], [9.93, -4.69, 51.8], [11.05, -7.18, 52.59], [5.89, -6.68, 50.18], [7.69, -4.45, 50.11], [9.46, -4.65, 47.87], [10.88, -7.18, 47.87], [5.93, -6.69, 45.61], [7.74, -4.46, 45.61], [9.46, -4.65, 43.35], [10.88, -7.18, 43.35], [5.93, -6.69, 41.09], [7.74, -4.46, 41.09], [9.46, -4.65, 38.83], [10.88, -7.18, 38.83], [5.93, -6.69, 36.57], [7.74, -4.46, 36.57], [9.45, -4.65, 34.3], [10.84, -7.18, 34.32], [6.36, -6.71, 32.7], [7.9, -4.45, 31.9], [16.61, -5.37, 51.8], [11.84, 2.34, 52.59], [12.57, -7.36, 50.18], [14.37, -5.13, 50.11], [16.14, -5.33, 47.87], [11.67, 2.34, 47.87], [12.61, -7.37, 45.61], [14.42, -5.14, 45.61], [16.14, -5.33, 43.35], [11.67, 2.34, 43.35], [12.61, -7.37, 41.09], [14.42, -5.14, 41.09], [16.14, -5.33, 38.83], [11.67, 2.34, 38.83], [12.61, -7.37, 36.57], [14.42, -5.14, 36.57], [16.17, -5.33, 34.35], [11.65, 2.34, 34.3], [13.06, -7.43, 32.64], [14.56, -5.11, 32.0]], "relaxed_positions_A": [[7.84, -6.82, 7.89], [5.89, -7.94, 9.77], [9.82, -7.94, 9.76], [9.83, -5.66, 11.21], [7.84, -9.08, 11.24], [7.86, -6.8, 12.69], [11.78, -6.81, 12.69], [9.82, -7.94, 14.82], [5.89, -7.94, 14.82], [7.86, -9.07, 16.99], [9.82, -5.67, 16.99], [11.78, -6.8, 18.45], [7.86, -6.8, 18.45], [9.82, -7.94, 19.9], [5.89, -7.94, 19.9], [9.82, -5.67, 22.07], [7.86, -9.07, 22.07], [7.85, -6.81, 24.23], [11.8, -6.8, 24.23], [5.88, -7.95, 25.71], [9.84, -7.93, 25.68], [9.83, -5.67, 27.1], [7.86, -9.07, 27.13], [7.93, -6.79, 29.06], [5.87, -3.42, 7.89], [3.92, -4.54, 9.77], [7.86, -4.53, 9.76], [7.87, -2.26, 11.21], [5.87, -5.68, 11.24], [5.9, -3.4, 12.69], [9.81, -3.41, 12.69], [7.86, -4.54, 14.82], [3.93, -4.54, 14.82], [5.89, -5.67, 16.99], [7.86, -2.27, 16.99], [9.82, -3.4, 18.45], [5.89, -3.4, 18.45], [7.86, -4.54, 19.9], [3.93, -4.54, 19.9], [7.86, -2.27, 22.07], [5.89, -5.67, 22.07], [5.89, -3.4, 24.24], [9.83, -3.39, 24.23], [3.92, -4.55, 25.7], [7.88, -4.53, 25.69], [7.85, -2.28, 27.13], [5.9, -5.68, 27.13], [5.85, -3.44, 29.06], [13.73, -3.42, 7.89], [11.78, -4.54, 9.77], [15.71, -4.53, 9.76], [15.72, -2.26, 11.21], [13.73, -5.68, 11.24], [13.76, -3.4, 12.69], [17.67, -3.41, 12.69], [15.71, -4.54, 14.82], [11.78, -4.54, 14.82], [13.75, -5.67, 16.99], [15.71, -2.27, 16.99], [17.68, -3.4, 18.45], [13.75, -3.4, 18.45], [15.71, -4.54, 19.9], [11.78, -4.54, 19.9], [15.71, -2.27, 22.07], [13.75, -5.67, 22.07], [13.74, -3.4, 24.23], [3.94, -6.8, 24.23], [11.77, -4.55, 25.7], [15.73, -4.53, 25.68], [15.73, -2.26, 27.1], [13.75, -5.67, 27.13], [13.81, -3.36, 29.02], [3.91, -0.01, 7.89], [1.96, -1.14, 9.77], [5.89, -1.13, 9.76], [5.9, 1.14, 11.21], [3.91, -2.28, 11.24], [3.94, 0.01, 12.69], [7.85, -0.0, 12.69], [5.89, -1.13, 14.82], [1.96, -1.13, 14.82], [3.93, -2.27, 16.99], [5.89, 1.13, 16.99], [7.86, 0.0, 18.45], [3.93, 0.0, 18.45], [5.89, -1.13, 19.9], [1.96, -1.13, 19.9], [5.89, 1.13, 22.07], [3.93, -2.27, 22.07], [3.92, -0.01, 24.24], [7.86, 0.0, 24.24], [1.94, -1.15, 25.72], [5.9, -1.12, 25.7], [5.88, 1.13, 27.14], [3.92, -2.27, 27.14], [3.9, 0.0, 29.11], [11.76, -0.01, 7.89], [9.81, -1.14, 9.77], [13.75, -1.13, 9.76], [13.76, 1.14, 11.21], [11.76, -2.28, 11.24], [11.79, 0.01, 12.69], [15.7, -0.0, 12.69], [13.75, -1.13, 14.82], [9.82, -1.13, 14.82], [11.78, -2.27, 16.99], [13.75, 1.13, 16.99], [15.71, 0.0, 18.45], [11.78, 0.0, 18.45], [13.75, -1.13, 19.9], [9.82, -1.13, 19.9], [13.75, 1.13, 22.07], [11.78, -2.27, 22.07], [11.77, -0.01, 24.24], [1.97, -3.39, 24.24], [9.8, -1.15, 25.72], [13.76, -1.12, 25.69], [13.73, 1.12, 27.15], [11.78, -2.27, 27.13], [11.72, -0.04, 29.12], [15.69, -6.82, 7.89], [13.74, -7.94, 9.77], [11.79, 2.27, 9.76], [17.69, -5.66, 11.21], [9.8, 1.12, 11.24], [15.72, -6.8, 12.69], [13.74, 3.4, 12.69], [11.78, 2.27, 14.82], [13.75, -7.94, 14.82], [9.82, 1.13, 16.99], [17.68, -5.67, 16.99], [19.64, -6.8, 18.45], [15.71, -6.8, 18.45], [11.78, 2.27, 19.9], [13.75, -7.94, 19.9], [17.68, -5.67, 22.07], [9.82, 1.13, 22.07], [15.7, -6.82, 24.24], [0.01, -0.01, 24.24], [13.73, -7.95, 25.72], [11.8, 2.27, 25.7], [17.67, -5.67, 27.12], [9.81, 1.13, 27.14], [15.73, -6.81, 29.08], [3.63, 0.77, 51.83], [4.76, -1.72, 52.62], [13.35, 2.18, 50.2], [7.29, -9.19, 50.14], [9.06, -9.39, 47.9], [4.59, -1.72, 47.9], [13.38, 2.17, 45.64], [7.34, -9.21, 45.64], [9.06, -9.39, 43.38], [4.59, -1.72, 43.38], [13.38, 2.17, 41.12], [7.34, -9.21, 41.12], [9.06, -9.39, 38.86], [4.59, -1.72, 38.86], [13.38, 2.17, 36.59], [7.34, -9.21, 36.59], [9.01, -9.4, 34.29], [4.55, -1.71, 34.32], [13.85, 2.11, 32.59], [7.49, -9.18, 31.88], [10.31, 0.09, 51.83], [11.44, -2.4, 52.62], [6.28, -1.9, 50.2], [8.07, 0.33, 50.14], [9.85, 0.13, 47.9], [11.27, -2.4, 47.9], [6.31, -1.91, 45.64], [8.13, 0.32, 45.64], [9.85, 0.13, 43.38], [11.27, -2.4, 43.38], [6.31, -1.91, 41.12], [8.13, 0.32, 41.12], [9.85, 0.13, 38.86], [11.27, -2.4, 38.86], [6.31, -1.91, 36.59], [8.13, 0.32, 36.59], [9.76, 0.16, 34.25], [11.18, -2.37, 34.37], [6.84, -1.91, 32.69], [8.33, 0.34, 31.76], [3.24, -3.99, 51.83], [4.36, -6.48, 52.62], [12.95, -2.58, 50.2], [14.75, -0.35, 50.14], [2.78, -3.95, 47.9], [4.2, -6.48, 47.9], [12.99, -2.59, 45.64], [14.8, -0.36, 45.64], [2.78, -3.95, 43.38], [4.2, -6.48, 43.38], [12.99, -2.59, 41.12], [14.8, -0.36, 41.12], [2.78, -3.95, 38.86], [4.2, -6.48, 38.86], [12.99, -2.59, 36.59], [14.8, -0.36, 36.59], [2.7, -3.93, 34.24], [4.13, -6.46, 34.37], [13.46, -2.57, 32.77], [14.98, -0.39, 31.75], [9.92, -4.67, 51.83], [11.04, -7.16, 52.62], [5.88, -6.66, 50.2], [7.68, -4.43, 50.14], [9.45, -4.63, 47.9], [10.88, -7.16, 47.9], [5.92, -6.67, 45.64], [7.73, -4.44, 45.64], [9.45, -4.63, 43.38], [10.88, -7.16, 43.38], [5.92, -6.67, 41.12], [7.73, -4.44, 41.12], [9.45, -4.63, 38.86], [10.88, -7.16, 38.86], [5.92, -6.67, 36.59], [7.73, -4.44, 36.59], [9.44, -4.65, 34.31], [10.83, -7.18, 34.34], [6.35, -6.69, 32.7], [7.93, -4.45, 31.9], [16.6, -5.35, 51.83], [11.83, 2.36, 52.62], [12.56, -7.34, 50.2], [14.36, -5.11, 50.14], [16.13, -5.31, 47.9], [11.66, 2.36, 47.9], [12.6, -7.35, 45.64], [14.41, -5.12, 45.64], [16.13, -5.31, 43.38], [11.66, 2.36, 43.38], [12.6, -7.35, 41.12], [14.41, -5.12, 41.12], [16.13, -5.31, 38.86], [11.66, 2.36, 38.86], [12.6, -7.35, 36.59], [14.41, -5.12, 36.59], [16.14, -5.33, 34.34], [11.64, 2.35, 34.32], [13.03, -7.42, 32.63], [14.55, -5.1, 32.0]], "largest_force_eV_per_A": 0.013}, "notes_on_the_results": {"warnings": ["KLuS₂'s bare levels, and so the dipole, are those of its partly filled plane, and may be far from a real surface's. So may the line-up, where the crystals hardly bond.", "r²SCAN inverts InSb's bands, at least with spin–orbit coupling, so its shifts are those of its p and s levels at Γ, which were told apart once beforehand. Its edges are less sure for that.", "In r²SCAN's narrower gaps the two crystals' bands overlap, so charge that passes between them may make the offsets too small."]}, "run_times": ["structure search with the learned potential PET-MAD and D3 (244 atoms): 269 s on 16 vCPUs (AMD EPYC).", "r²SCAN+rVV10 potentials and edges of a bulk crystal in our DFT code (4 atoms): 3 s on 16 vCPUs (AMD EPYC).", "HSE06 band edges of a bulk crystal in our DFT code (4 atoms): 24 s on 16 vCPUs (AMD EPYC).", "r²SCAN+rVV10 potentials and edges of a bulk crystal in our DFT code (2 atoms): 5 s on 16 vCPUs (AMD EPYC).", "HSE06 band edges of a bulk crystal in our DFT code (2 atoms): 6 s on 16 vCPUs (AMD EPYC).", "r²SCAN+rVV10 relaxation of a slab in our DFT code (244 atoms): 3,551 s on 60 vCPUs (AMD EPYC).", "r²SCAN+rVV10 single point of a slab in our DFT code (244 atoms): 1,078 s on 60 vCPUs (AMD EPYC).", "r²SCAN+rVV10 relaxation of a slab in our DFT code (144 atoms): 544 s on 16 vCPUs (AMD EPYC).", "r²SCAN+rVV10 single point of a slab in our DFT code (144 atoms): 552 s on 16 vCPUs (Intel Xeon).", "r²SCAN+rVV10 relaxation of a slab in our DFT code (100 atoms): 154 s on 16 vCPUs (AMD EPYC).", "r²SCAN+rVV10 single point of a slab in our DFT code (100 atoms): 74 s on 16 vCPUs (AMD EPYC)."]}